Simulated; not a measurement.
{"film": "amorphous In–Ga oxide (In:Ga = 3:1)", "defect": "one added F", "series": "Added F atoms in amorphous In–Ga oxide (In:Ga = 3:1), from site to site", "method": "Plane-wave PAW DFT in our DFT code, at the one k-point (¼, ¼, ¼) and at the film's own fixed lattice. r²SCAN found the structures, with the middle of a smooth cutoff at 330 eV in the searches and then at 540 eV. HSE06, DD-PBE0 and HISS are single points at those structures, at 510 eV. DD-PBE0 has 1/ε∞ = 0.255 of exact exchange, by the film's calculated ε∞, and HISS is a double range-separated hybrid. An even number of electrons was relaxed without spin, and then tested for a lower magnetic state in r²SCAN, but not in the hybrids. \"HSE06, relaxed\" is no single point, but has each structure converged again in HSE06. At each charge DFT relaxed starting structures about the site. Where a first round of those gave a form of the wanted sort, with an even number of electrons, a learned potential proposed more. The lowest form of that sort was taken, which needn't be the lowest in the cell. Where hops were searched, it then settled, step by step, into any lower minimum that it reaches with its charge kept, either over less than 0.2 eV or, if that minimum is no hop away, by a way no higher than its lowest hop. The film wasn't annealed about it. Only the ion F⁻ was searched, between the film's atoms or in the place of an O that it pushes out. The first starts lay within about 3.5 Å of the chosen O, and were followed wherever they relaxed to. A hop moves the defect by over 1.5 Å, or changes which anions are bonded to each other. It keeps its charge all the way, and in r²SCAN has a barrier back of at least 0.15 eV. Ways on which the charge leaves for a band weren't aimed at, and don't count. A move of under 2.5 Å counts only if the ion both loses a metal and gains one. Changing places with an O was hardly searched. A hop may only cross the void that it's in, and leaving that can take several times as much, so the lowest doesn't show how mobile it is. A hop's barrier is r²SCAN's highest saddle over the start, with no zero-point energy or correction for images. Where it has several, those within 0.1 eV of that one were tested too, and some lower ones, as where its prefactor is large. Its rate adds the waiting time over any of them that lengthens the wait by a quarter or more in some method. An untested one may still be the slowest. A rate is along that one way, and counts no time in any minimum but the start. A hop's end may fall further. A single hop may be undone, so these aren't the activation energies of diffusion. Climbing-image nudged elastic bands (NEBs) ran towards the likeliest neighbouring minima. A saddle was sought at each hump, and any that converged was relaxed down both sides, until saddles, or NEBs with no hump, joined the two ends, or a few rounds had run. The lowest hops found are given, with each sort of end in turn. Rates are from harmonic transition-state theory with quantum modes and no thermal expansion, times Skodje and Truhlar's tunnelling factor for a parabolic barrier. A prefactor is one saddle's rate divided by exp(−barrier/kT), so it includes the zero-point energy, which the barrier leaves out. Every method's rate has r²SCAN's prefactor, in which any other mode within 15 cm⁻¹ of zero counts as 15. The modes are the whole cell's, at the lower cutoff. Structures and charges are r²SCAN's. A way that was still unjoined after a few rounds of NEBs was dropped, unless those put it under every joined hop, in which case more were run. In, Ga and Zn count as bonded to O, F or N within 2.65, 2.35 and 2.5 Å, and to Cl within 0.35 more. Two anions are bonded within 2.1 Å, or 2.3 with Cl. A metal's count of O leaves out an added O₂. Its bond to O is broken or made if it passes that length by 0.15 Å on both sides.", "film's_making": "The film is modelled by 8 cubic, periodic and stoichiometric cells of 180 atoms, with no surface and no hydrogen of their own. A learned potential cooled each from a melt, at 10 K/ps from 1,900 to 700 K, at no pressure. r²SCAN relaxed the cells to zero pressure, though a cube keeps a shear stress of about 1 GPa, and aged them: it put a vacancy (neutral, and +2) or a proton at each O, or a hydride beside each metal atom, relaxed, undid that and relaxed again, and kept any form that was over 0.04 eV lower with no O–O or metal–metal bond. A wider search can still find lower ones. A sputtered or ALD film isn't made so, and its structure may differ.", "known_errors": "At 14 sites of seven such defects in two compositions, r²SCAN's search was repeated with about twice the starts and paths. Two, of F and Cl in an O's place, found lower starts and hadn't ended. Of the others' 14 lowest barriers, eight stayed within 0.05 eV, and six fell, by 3 to 23%, so a lower hop is often missed. Converged again in cells four times as large, in r²SCAN at the lower cutoff, 13 barriers moved by 0.06 eV (root mean square; 4% of their mean), and one of them by about 20%. Another, which moves 26 atoms, didn't converge there. At the same structures, 94 r²SCAN barriers, none of them O₂'s, differed in VASP by 0.05 eV (root mean square; 4% of their mean), and the oxide ion's by 9%. Against the RPA at the same structures, 131 barriers of F, Cl, N₂ and the oxide ion differed by 8% in r²SCAN, 4% in HSE06, 5% in DD-PBE0 and 14% in HISS (root mean squares, over their mean of 1.3 eV). These defects' prefactors weren't tested, and nor was the harmonic approximation.", "lab_check": "We know of no measured barrier or rate that is surely this defect's, so these values are unchecked.", "cell": {"atoms": "In54 Ga18 O108", "side_Å": 13.26, "film's_density_g/cm³": 6.51}, "site": "cell 7, site 149, an O that was chosen at random, apart from its cell's others", "charges": [{"charge": "−1", "start": {"it_is": "a fluoride ion", "its_anions": [{"atom": "F", "its_metals_(and_how_many_O_each_has)": "Ga at 2.02 Å (4 O), In at 2.22 Å (6 O), Ga at 2.33 Å (4 O)", "Bader_charge_e": -0.82}]}, "search": "21 relaxations at neighbouring places, 25 NEBs and 25 saddles, some of which may be the same", "hops": [{"hop": "F moves to another place", "its_move_Å": 2.33, "its_metals": {"kept": "In", "lost": "Ga2", "gained": "InGa"}, "saddles_on_the_way": 3, "at_the_highest": "a rearrangement on the way", "film's_change": {"furthest_move": "F by 2.33 Å", "move_over_0.5_Å": "1 F, 5 O, 4 In and 2 Ga", "bonds_broken": "5 In–O and 1 Ga–O", "bonds_made": "5 In–O and 2 Ga–O"}, "saddle": {"its_unstable_mode_moves_most": "O", "its_anions": [{"atom": "F", "its_metals_(and_how_many_O_each_has)": "Ga at 1.96 Å (4 O), In at 2.07 Å (5 O)", "Bader_charge_e": -0.8}], "moving_O's_metals": "Ga at 1.79 Å (4 O), Ga at 1.91 Å (5 O), In at 2.04 Å (6 O)", "atoms_within_3.5_Å_of_the_moving_O_xyz": "O 0.00 0.00 0.00; Ga 0.07 1.17 1.35; Ga -1.28 0.96 -1.03; In 0.42 -1.77 -0.91; O -0.89 -0.53 -2.16; F 2.29 0.13 1.10; O -1.56 1.93 0.79; O 0.05 0.09 2.83; O -0.27 2.34 -1.80; O 1.33 2.49 1.07; O 0.59 -2.85 1.33; O -2.46 -1.97 1.20; O -3.12 0.99 -1.15", "imaginary_wavenumber_cm⁻¹": 56}, "end": {"it_is": "a fluoride ion", "its_anions": [{"atom": "F", "its_metals_(and_how_many_O_each_has)": "Ga at 1.96 Å (4 O), In at 2.16 Å (5 O), In at 2.51 Å (6 O)", "Bader_charge_e": -0.8}]}, "end_over_the_start_eV": {"r²SCAN": 0.56, "HSE06": 0.45, "DD-PBE0": 0.45, "HISS": 0.4, "HSE06, relaxed": 0.41}, "barrier_eV": {"r²SCAN": 0.74, "HSE06": 0.62, "DD-PBE0": 0.62, "HISS": 0.57, "HSE06, relaxed": 0.6}, "barrier's_range_across_methods": {"eV": 0.16, "percent_of_their_mean": 25}, "zero-point_change_eV": 0.06, "other_saddles_that_slow_it": [{"over_r²SCAN's_highest_eV": {"r²SCAN": -0.01, "HSE06": 0.01, "DD-PBE0": 0.01, "HISS": 0.05}, "imaginary_wavenumber_cm⁻¹": 86, "zero-point_change_eV": 0.04, "prefactor_THz": {"100 °C": 0.63, "250 °C": 0.78, "400 °C": 0.86}}], "rates": {"100 °C": {"prefactor_THz": 0.31, "log10_of_the_rate_per_second": {"r²SCAN": 1.4, "HSE06": 2.9, "DD-PBE0": 2.9, "HISS": 3.2, "HSE06, relaxed": 3.2}, "range_in_decades": 1.8}, "250 °C": {"prefactor_THz": 0.42, "log10_of_the_rate_per_second": {"r²SCAN": 4.4, "HSE06": 5.4, "DD-PBE0": 5.4, "HISS": 5.7, "HSE06, relaxed": 5.6}, "range_in_decades": 1.3}, "400 °C": {"prefactor_THz": 0.47, "log10_of_the_rate_per_second": {"r²SCAN": 6.0, "HSE06": 6.8, "DD-PBE0": 6.8, "HISS": 7.0, "HSE06, relaxed": 7.0}, "range_in_decades": 1.0}}, "notes": ["Its rates count the other saddle given too, while the barrier and the prefactor beside them are those of r²SCAN's highest alone. A height over it is from single points at both saddles, as the search left them, with spin tested only at a narrow gap. Relaxed HSE06 takes HSE06's."]}, {"hop": "F moves to another place", "its_move_Å": 3.55, "its_metals": {"kept": "In", "lost": "Ga2", "gained": "In2"}, "saddles_on_the_way": 2, "film's_change": {"furthest_move": "F by 3.55 Å", "move_over_0.5_Å": "1 F, 8 O, 1 Ga and 2 In", "bonds_broken": "6 In–O and 2 Ga–O", "bonds_made": "4 In–O and 1 Ga–O"}, "saddle": {"its_unstable_mode_moves_most": "F", "its_anions": [{"atom": "F", "its_metals_(and_how_many_O_each_has)": "Ga at 1.98 Å (4 O), In at 2.37 Å (5 O), In at 2.51 Å (6 O)", "Bader_charge_e": -0.82}], "atoms_within_3.5_Å_of_the_moving_F_xyz": "F 0.00 0.00 0.00; Ga -1.51 1.01 0.80; In 0.47 1.16 -2.01; O -1.53 1.51 -1.07; O 0.15 -2.26 -0.96; In -0.68 -2.17 1.06; O 1.11 -1.44 1.86; O -1.84 -0.53 1.85; O -0.21 1.81 1.97; O 2.13 1.45 -0.83; In 2.59 -1.07 0.45; In 1.12 0.30 2.92; In -1.47 -1.81 -2.14; O -0.90 0.04 -3.28", "imaginary_wavenumber_cm⁻¹": 64}, "end": {"it_is": "a fluoride ion", "its_anions": [{"atom": "F", "its_metals_(and_how_many_O_each_has)": "In at 2.09 Å (5 O), In at 2.28 Å (5 O), In at 2.62 Å (5 O)", "Bader_charge_e": -0.79}]}, "end_over_the_start_eV": {"r²SCAN": 0.2, "HSE06": -0.01, "DD-PBE0": -0.01, "HISS": -0.32, "HSE06, relaxed": -0.01}, "barrier_eV": {"r²SCAN": 0.93, "HSE06": 0.81, "DD-PBE0": 0.81, "HISS": 0.72, "HSE06, relaxed": 0.78}, "barrier's_range_across_methods": {"eV": 0.22, "percent_of_their_mean": 27}, "zero-point_change_eV": 0.06, "rates": {"100 °C": {"prefactor_THz": 0.74, "log10_of_the_rate_per_second": {"r²SCAN": -0.7, "HSE06": 0.9, "DD-PBE0": 0.9, "HISS": 2.2, "HSE06, relaxed": 1.4}, "range_in_decades": 2.9}, "250 °C": {"prefactor_THz": 1.0, "log10_of_the_rate_per_second": {"r²SCAN": 3.0, "HSE06": 4.2, "DD-PBE0": 4.2, "HISS": 5.1, "HSE06, relaxed": 4.5}, "range_in_decades": 2.1}, "400 °C": {"prefactor_THz": 1.1, "log10_of_the_rate_per_second": {"r²SCAN": 5.1, "HSE06": 6.0, "DD-PBE0": 6.0, "HISS": 6.7, "HSE06, relaxed": 6.2}, "range_in_decades": 1.6}}}], "barriers_of_the_other_hops_that_were_found,_in_r²SCAN_at_the_lower_cutoff_eV": [1.19, 1.33, 1.33, 1.55, 2.18, 2.29], "notes": ["r²SCAN's search also met a minimum 0.19 eV under the start, with the defect 4.7 Å away and 3 of the atoms moved by over 0.5 Å."]}], "note_on_the_runs": "A run of rough relaxations has up to four, with the time of all and the steps of the longest.", "run_times": ["rough r²SCAN relaxations of a search, in our DFT code, 6 runs (181 atoms): 159 to 1,067 s each on 4 vCPUs (AMD EPYC, Intel Xeon).", "rough r²SCAN bands, with their saddles and descents, in our DFT code, 25 runs (181 atoms): 517 to 7,972 s each on 4 vCPUs (AMD EPYC, Intel Xeon).", "r²SCAN saddle search and single point, in our DFT code, 2 runs (181 atoms): 869 to 917 s each on 8 vCPUs (Intel Xeon).", "single points in HSE06, DD-PBE0, HISS, with the search for lower states, in our DFT code, 4 runs (181 atoms): 42 to 55 s each on one H100.", "HSE06 saddle search and single point, in our DFT code, 2 runs (181 atoms): 33 to 34 s each on one H100.", "r²SCAN relaxation and single point, in our DFT code, 2 runs (181 atoms): 716 to 752 s each on 8 vCPUs (Intel Xeon).", "HSE06 relaxation and single point, in our DFT code, 2 runs (181 atoms): 25 s each on one H100.", "the whole cell's rough r²SCAN force constants, by finite differences, in our DFT code, 4 runs (181 atoms): 244 to 307 s each on one H100.", "single points in r²SCAN, HSE06, DD-PBE0, HISS, with the search for lower states, in our DFT code, 2 runs (181 atoms): 42 to 46 s each on one H100."]}